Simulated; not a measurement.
{"capacitor": "A film of tetragonal (P4₂/nmc) Hf₀.₅Zr₀.₅O₂ (100), 8 cation planes thick, at the polar bulk's lattice, between Si-ended CoSi₂(001) electrodes", "model": "It's a periodic stack at 0 K, which starts as one domain with abrupt, coherent interfaces, though the search may move their outermost anions. One slab of the electrode joins the film's top to the next image's bottom, which shorts the capacitor. The cell's area is 26.4 Å², each plane has 2 of the film's cations, and the electrodes are strained onto it. The alloy is one ordered arrangement, with the same composition in every layer, so its gap can differ from a random alloy's. Below, the bulk is a crystal that is held at the film's lattice in the plane, and relaxed across it. Unless a change is named, the film starts stoichiometric, with each face ending in half of a plane of O, one for each outermost cation. The face's indices are those of the fluorite's cube, and the fourfold axis lies in the plane, along the polar bulk's long axis. Polarisation is counted from the cubic fluorite's, with every O kept between its two planes of cations.", "method": "Plane-wave PAW DFT in VASP 6.6.1 at 520 eV, with 6 irreducible k-points, Gaussian smearing of 0.15 eV and no spin. For each face the learned potential PET-MAD proposed structures, from a basin-hopping search of the registry and the outermost atoms' places, at one orientation of the electrode. Where it found several low ones, they were ranked by three DFT steps each, in a film of 6 cation planes whose middle was held as in the bulk. The whole stack's atoms and its third cell vector were then relaxed in r²SCAN+rVV10, with PET-MAD proposing the steps. Every other method is a single point on that structure. A barrier is the distance from the Fermi level to the film's band edge, extrapolated to its outermost cations along the straight line of the electrostatic potential at its middle's atoms, whose slope is the field. In a polar (001) fluorite that line is fitted with a tail from each face, which falls to 31% a plane, so its field is the one that the middle would have without the faces' distortions. r²SCAN+rVV10's edges are those of a crystal that repeats the film's middle, on a Γ-centred mesh and without spin–orbit coupling. Each other method's edges are those, moved by its difference from r²SCAN+rVV10 in the bulk. r²SCAN+rVV10, PBEsol, LDA and RPBE, whose gaps are too small, are each self-consistent in the whole stack. The values with HSE06's edges keep r²SCAN+rVV10's potential and Fermi level in the stack. The polarisation is the Berry phase of the crystal that repeats the middle, and the displacement field adds the electrons' response to the film's field, by PBEsol's optical permittivity. A layer's offset is null where it lacks a fifth or more of the bulk's anions. A contact is a pair within 1.2 times the sum of its covalent radii, and isn't a bond where anions lie between two metals.", "known_errors": "These ideal interfaces miss our marks against measured ones, which are rough, oxidised and full of defects. Our 52 barriers with HSE06's edges are a mean of 0.6 eV (28%) off, counting three that we couldn't calculate as wholly wrong, and their changes between electrodes 0.47 eV (94%), with 71% of signs right. In GaN the Fermi level always came out too near the valence band, by up to 1.2 eV. In our own tests, HSE06 in the whole stack differed from its edges alone by a mean of 0.15 eV, and by up to 0.7 (25%). An electrode twice as thick moved two stacks' barriers by up to 0.07 eV (3%), and Quantum ESPRESSO matched VASP's PBEsol barriers to a mean of 0.01 eV (under 1%). These energies have no measured values to be checked against. Faces of nearly the same energy can have very different barriers, and the search can miss a lower one. Between HfO₂, Hf₀.₅Zr₀.₅O₂ and ZrO₂ on one electrode, beyond the usual shift between those films, 30% of the barriers differed by over 0.25 eV (14% of their mean), and the worst by 2.5 eV, which can reverse the change on switching. So such a difference may come from the face that was found, and not from the film or electrode.", "numerical_checks": "The relaxation took 5 DFT points, and left a largest force of 0.015 eV/Å. A single point with spin ended with no moment over 0.05 µB.", "doubts": ["The electrode is strained by up to 5.1%.", "Some of these results are doubtful; see the notes after them."], "the_film's_bulk": {"lattice": "held at the film's in the plane", "atoms_in_its_cell": 12, "that_cell's_r²SCAN+rVV10_edges_A": [5.245, 5.035, 5.057], "angles_deg": [90.0, 90.0, 90.0], "gaps_eV": {"r²SCAN+rVV10": 4.86, "PBEsol": 4.27, "LDA": 4.22, "RPBE": 4.38, "TASK": 5.58, "HSE06": 6.0}, "the_polar_phase's_r²SCAN+rVV10_polarisation_across_the_film_uC_per_cm2": 54.7, "its_PBEsol_optical_permittivity": 5.22}, "the_electrodes": {"crystal": "fluorite-type CoSi₂", "face": "Si-ended CoSi₂(001)", "r²SCAN+rVV10_bulk_a_b_c_A": [5.307, 5.307, 5.307], "principal_strains_to_fit_the_film_percent": [-1.2, -5.1], "atomic_planes": 7, "atoms_in_its_first_plane": {"Si": 4}}, "against_the_polar_film": {"about": "Both capacitors have the same atoms and the polar bulk's lattice in the plane, and each has its own lowest interfaces.", "this_film": "Some of its layers became polar in the plane. Its middle is no longer one crystal: its layers differ, or its cells side by side do, as in domains. So no barrier or polarisation is given.", "the_polar_film": "It stays polar, with 101% of the bulk's polarisation across its middle.", "energy_over_the_polar_capacitor_meV_per_formula_unit": {"r²SCAN+rVV10": 39.0, "PBEsol": 40.0, "LDA": 43.0, "RPBE": 35.0, "the_methods_agree_in_sign": "yes", "PBEsol_on_a_finer_k-mesh": 38.0}, "the_same_for_the_bulk_crystals_in_that_plane_meV_per_formula_unit": {"r²SCAN+rVV10": 63.0, "PBEsol": 60.0, "LDA": 57.0, "RPBE": 64.0}}, "the_film": {"outcome": "Some of its layers became polar in the plane. Its middle is no longer one crystal: its layers differ, or its cells side by side do, as in domains. So no barrier or polarisation is given.", "between_the_outermost_cation_planes_A": 17.87, "r²SCAN+rVV10_cation_planes_from_the_bottom": {"height_A": [0.0, 2.67, 5.03, 7.72, 10.16, 12.84, 15.2, 17.87], "cations'_offset_above_their_layer's_anions_A": [null, 0.08, -0.09, 0.05, -0.05, 0.09, -0.08, null], "that_offset_in_the_bulk_A": [0.0, 0.0, 0.0, 0.0, 0.0, 0.0, 0.0, 0.0], "states_at_the_Fermi_level_per_eV_and_cation": [0.1, 0.0073, 0.00024, 2.7e-05, 2.7e-05, 0.00023, 0.0081, 0.11], "nearest_phase_of_each_pair_of_neighbouring_layers": ["polar in the plane", "polar in the plane", "polar in the plane", "tetragonal", "polar in the plane", "polar in the plane", "polar in the plane"], "cations'_mean_Bader_charge_e": [2.45, 2.67, 2.67, 2.67, 2.67, 2.67, 2.67, 2.45]}, "r²SCAN+rVV10_interfaces": {"bottom": {"outermost_cations_to_the_electrode's_first_plane_A": 2.47, "that_plane's_buckling_A": 0.12, "outermost_non-metals'_heights_beyond_those_cations_A": {"O": [0.84, 0.85]}, "contacts_from_the_film_to_the_electrode": [{"pair": "O–Si", "per_nm2": 7.6, "shortest_and_mean_A": [1.68, 1.69]}, {"pair": "Zr–Si", "per_nm2": 15.1, "shortest_and_mean_A": [2.93, 3.05]}, {"pair": "Hf–Si", "per_nm2": 15.1, "shortest_and_mean_A": [2.96, 3.1]}], "the_film_is_reconstructed_here": "Its atoms under the outermost cations lie up to 0.9 Å from the bulk's sites.", "Bader_charge_of_the_electrode's_nearer_half_e_per_nm2": 2.74, "outermost_non-metals'_mean_Bader_charges_e": {"O": -1.49}, "search": "PET-MAD relaxed 192 structures, and DFT tried 2. In J/m² over the chosen one they had 0.00, 0.41 in r²SCAN+rVV10, roughly, and 0.00, 0.27 on PET-MAD."}, "top": {"outermost_cations_to_the_electrode's_first_plane_A": 2.47, "that_plane's_buckling_A": 0.11, "outermost_non-metals'_heights_beyond_those_cations_A": {"O": [0.84, 0.85]}, "contacts_from_the_film_to_the_electrode": [{"pair": "O–Si", "per_nm2": 7.6, "shortest_and_mean_A": [1.68, 1.69]}, {"pair": "Zr–Si", "per_nm2": 15.1, "shortest_and_mean_A": [2.92, 3.05]}, {"pair": "Hf–Si", "per_nm2": 15.1, "shortest_and_mean_A": [2.96, 3.1]}], "the_film_is_reconstructed_here": "Its atoms under the outermost cations lie up to 0.9 Å from the bulk's sites.", "Bader_charge_of_the_electrode's_nearer_half_e_per_nm2": 2.74, "outermost_non-metals'_mean_Bader_charges_e": {"O": -1.49}, "search": "PET-MAD relaxed 192 structures, and DFT tried 3. In J/m² over the chosen one they had 0.00, 0.10, 0.39 in r²SCAN+rVV10, roughly, and 0.00, 0.11, 0.27 on PET-MAD."}}, "r²SCAN+rVV10_structure": {"formula": "O32Zr8Hf8Si16Co6", "cell_A": [[0.002, 5.035, 0.0], [-5.245, 0.0, 0.0], [2.62, -0.063, 31.014]], "atoms_x_y_z_A": "Si -1.30 1.33 -5.23; Si -1.30 3.85 -5.23; Si -3.93 3.85 -5.19; Si -3.93 1.33 -5.19; Co -2.59 0.07 -3.77; Co -0.01 2.59 -3.76; Si -1.32 1.33 -2.53; Si -1.35 3.81 -2.52; Si -3.91 1.34 -2.42; Si -3.94 3.86 -2.42; O -1.30 1.30 -0.85; O -1.24 3.83 -0.84; Zr -2.78 2.58 -0.02; Hf -5.07 0.08 0.02; O -3.30 4.44 0.90; O -4.54 1.90 0.95; O -0.66 4.42 1.72; O -1.92 1.92 1.74; Zr -2.45 0.06 2.66; Hf -0.16 2.57 2.68; O -4.02 3.83 3.65; O -3.86 1.32 3.67; O -1.39 3.83 4.04; O -1.20 1.31 4.05; Zr -2.77 2.55 5.03; Hf -5.09 0.03 5.03; O -3.38 4.30 6.07; O -4.48 1.75 6.11; O -0.72 4.35 6.68; O -1.89 1.85 6.70; Zr -2.55 0.12 7.71; Hf -0.10 2.64 7.72; O -3.80 1.31 8.94; O -4.10 3.82 8.94; O -1.08 1.31 8.94; O -1.55 3.82 8.94; Zr -2.55 2.49 10.16; Hf -0.10 5.01 10.16; O -1.89 0.76 11.17; O -0.72 3.30 11.19; O -4.49 0.86 11.76; O -3.38 3.35 11.80; Zr -2.77 0.06 12.84; Hf -5.09 2.58 12.85; O -1.20 1.31 13.82; O -1.39 3.82 13.83; O -3.86 1.30 14.21; O -4.02 3.81 14.22; Hf -0.16 0.04 15.19; Zr -2.45 2.56 15.21; O -1.92 0.69 16.14; O -0.66 3.23 16.15; O -4.54 0.71 16.93; O -3.30 3.20 16.97; Hf -5.07 2.53 17.85; Zr -2.78 0.02 17.89; O -1.30 1.31 18.72; O -1.25 3.81 18.72; Si -3.94 3.77 20.29; Si -3.91 1.25 20.29; Si -1.33 1.26 20.40; Si -1.34 3.81 20.40; Co -0.01 0.01 21.64; Co -2.59 2.52 21.65; Si -3.93 1.27 23.06; Si -3.93 3.79 23.06; Si -1.30 3.79 23.10; Si -1.30 1.27 23.10; Co -2.62 0.01 24.44; Co -5.24 2.53 24.44"}}, "notes_on_the_results": {"doubts": ["In this stack, the film didn't keep its starting state throughout. Some of its layers became polar in the plane. Its middle is no longer one crystal: its layers differ, or its cells side by side do, as in domains. So no barrier or polarisation is given."]}, "run_times": ["r²SCAN+rVV10 relaxation of the film's bulk crystal in VASP, 2 runs (12 atoms): 623 to 974 s each on 32 vCPUs (AMD EPYC).", "r²SCAN+rVV10, PBEsol, LDA, RPBE, TASK band edges of the film's bulk crystal in VASP, 2 runs (12 atoms): 110 to 172 s each on 32 vCPUs (AMD EPYC).", "HSE06 band edges of the film's bulk crystal in VASP, 2 runs (12 atoms): 2,856 to 3,103 s each on 32 vCPUs (AMD EPYC).", "r²SCAN+rVV10 Berry phases and PBEsol optical permittivity of the film's bulk crystal in VASP (12 atoms): 1,084 s on 32 vCPUs (AMD EPYC).", "r²SCAN+rVV10 relaxation of an electrode's bulk crystal in VASP (12 atoms): 708 s on 16 vCPUs (AMD EPYC).", "search for an interface's structure with the learned potential PET-MAD, 4 runs (46 atoms): 254 to 397 s each on 32 vCPUs (AMD EPYC, Intel Xeon).", "first relaxation of a capacitor with the learned potential PET-MAD, 9 runs (58 to 70 atoms): 16 to 22 s each on 8 vCPUs (AMD EPYC, Intel Xeon).", "r²SCAN+rVV10 relaxation of a capacitor in VASP, with steps from PET-MAD, 9 runs (58 to 70 atoms): 584 to 1,420 s each on 32 vCPUs (AMD EPYC, Intel Xeon).", "r²SCAN+rVV10 single point of a capacitor in VASP, with Bader charges by critic2, 2 runs (70 atoms): 487 to 522 s each on 32 vCPUs (AMD EPYC).", "PBEsol, LDA, RPBE single points of a capacitor in VASP, 2 runs (70 atoms): 443 to 490 s each on 32 vCPUs (AMD EPYC).", "PBEsol single point of a capacitor in VASP, 2 runs (70 atoms): 224 to 251 s each on 32 vCPUs (AMD EPYC).", "r²SCAN+rVV10 single point of a capacitor with spin in VASP, 2 runs (70 atoms): 1,090 to 1,907 s each on 32 vCPUs (AMD EPYC, Intel Xeon).", "TASK single point of a capacitor in VASP, 2 runs (70 atoms): 278 to 359 s each on 32 vCPUs (AMD EPYC).", "fit of a crystal to the film's middle: 2 s on 32 vCPUs (Intel Xeon).", "r²SCAN+rVV10 band edges and Berry phase of a crystal that repeats the film's middle in VASP (12 atoms): 87 s on 32 vCPUs (AMD EPYC)."]}